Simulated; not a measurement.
{"series": "Paramagnetic Ir as an interstitial, at the charge -2, with S = 1/2", "what_changes": "the host or the site, and with them perhaps the atom that holds the spin", "about": "These values are gathered from the members' own records, and the series may have further members that aren't given here. A pair of members is compared in the methods that have both. The methods disagree on it if two put it in opposite orders, each by more than any stated margin, and it's otherwise too close to tell if one is within that margin. Signs are counted likewise. A percentage is null where the mean size is within the margin. Agreement between methods doesn't show that they're right.", "quantities": [{"quantity": "the isotropic hyperfine coupling of ¹⁹³Ir, in MHz", "methods_and_checks": ["These are calculated by DFT in VASP, in HSE06, a dielectric-dependent PBE0, r²SCAN and PBEsol, all at HSE06's static structure, with no spin–orbit coupling. Even in the hybrids, a small isotropic part can be off by tens of per cent or more for that reason, as each record's tests on radicals show. Each cell has one k-point. For the same spin density a coupling goes as 1/S. Against measured couplings, HSE06's median error in size was 7% for nuclei other than transition-metal guests' own, which passed our check, and 39% for those, which missed it: d³ and d⁵ ions were too small, and the d⁷ and d⁸ ions of Co, Ni and Cu too large."], "members": [{"member": "Ir_i(-2) in α-Al₂O₃", "note": "the PAW file's error in its metal's a is large; perhaps not the lowest state", "HSE06": 533.0, "DD-PBE0": 514.0, "PBEsol": 555.0}, {"member": "Ir_i(-2) in β-Si₃N₄", "note": "the PAW file's error in its metal's a is large; never the lowest charge", "HSE06": 2083.0, "DD-PBE0": 2088.0, "PBEsol": 1889.0}], "agreement": {"margin": 1.0, "all methods": {"on_each_member's_sign": {"agree": 2, "disagree": 0}, "on_each_pair's_order": {"agree": 1, "disagree": 0}}, "DD-PBE0 against HSE06": {"on_each_member's_sign": {"agree": 2, "disagree": 0}, "on_each_pair's_order": {"agree": 1, "disagree": 0}, "mean_difference": -7.0, "mean_absolute_difference_as_percent_of_the_mean_size": 0.9, "mean_absolute_difference_in_changes_between_members_as_percent_of_their_mean_size": 1.5}, "PBEsol against HSE06": {"on_each_member's_sign": {"agree": 2, "disagree": 0}, "on_each_pair's_order": {"agree": 1, "disagree": 0}, "mean_difference": -86.0, "mean_absolute_difference_as_percent_of_the_mean_size": 8.3, "mean_absolute_difference_in_changes_between_members_as_percent_of_their_mean_size": 13.9}}}, {"quantity": "the net spin in the space that is nearer to the guest than to any other atom, in electrons", "methods_and_checks": ["These are calculated by DFT in VASP, in HSE06, a dielectric-dependent PBE0, r²SCAN and PBEsol, all at HSE06's static structure, with no spin–orbit coupling. Even in the hybrids, a small isotropic part can be off by tens of per cent or more for that reason, as each record's tests on radicals show. Each cell has one k-point. For the same spin density a coupling goes as 1/S. Against measured couplings, HSE06's median error in size was 7% for nuclei other than transition-metal guests' own, which passed our check, and 39% for those, which missed it: d³ and d⁵ ions were too small, and the d⁷ and d⁸ ions of Co, Ni and Cu too large."], "members": [{"member": "Ir_i(-2) in α-Al₂O₃", "note": "the PAW file's error in its metal's a is large; perhaps not the lowest state", "HSE06": 0.662, "DD-PBE0": 0.679, "r²SCAN": 0.639, "PBEsol": 0.593}, {"member": "Ir_i(-2) in β-Si₃N₄", "note": "the PAW file's error in its metal's a is large; never the lowest charge", "HSE06": 0.363, "DD-PBE0": 0.359, "r²SCAN": 0.363, "PBEsol": 0.355}], "agreement": {"margin": 0.02, "all methods": {"on_each_member's_sign": {"agree": 2, "disagree": 0}, "on_each_pair's_order": {"agree": 1, "disagree": 0}}, "DD-PBE0 against HSE06": {"on_each_member's_sign": {"agree": 2, "disagree": 0}, "on_each_pair's_order": {"agree": 1, "disagree": 0}, "mean_difference": 0.0065, "mean_absolute_difference_as_percent_of_the_mean_size": 2.0, "mean_absolute_difference_in_changes_between_members_as_percent_of_their_mean_size": 7.0}, "r²SCAN against HSE06": {"on_each_member's_sign": {"agree": 2, "disagree": 0}, "on_each_pair's_order": {"agree": 1, "disagree": 0}, "mean_difference": -0.0115, "mean_absolute_difference_as_percent_of_the_mean_size": 2.2, "mean_absolute_difference_in_changes_between_members_as_percent_of_their_mean_size": 7.7}, "PBEsol against HSE06": {"on_each_member's_sign": {"agree": 2, "disagree": 0}, "on_each_pair's_order": {"agree": 1, "disagree": 0}, "mean_difference": -0.0385, "mean_absolute_difference_as_percent_of_the_mean_size": 7.5, "mean_absolute_difference_in_changes_between_members_as_percent_of_their_mean_size": 20.4}}}]}